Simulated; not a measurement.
{"property": "how strain changes a point defect's energies", "host": "rock-salt MgO", "formula": "MgO", "defect": "N on a site of O paired with N on a site of O", "symbol": "N_O–N_O", "method": "Plane-wave PAW DFT, in a supercell of 160 sites with one k-point away from Γ, Gaussian smearing of 0.01 eV and no symmetry, at 0 K and without vibrations, dispersion or spin–orbit coupling. Each charge starts from its own lowest site, structure and spin, which a search of many sites, rebonded shapes and random moves had found in r²SCAN and HSE06, without strain and with an older build. HSE06 relaxed the atoms to 0.005 eV/Å without strain, and to 0.01 at each strain of the series. DD-r²SCAN and r²SCAN each moved the atoms again, without strain. Each method has its own lattice and elastic constants, and its cutoff's middle is 510 eV in HSE06, 570 eV in DD-r²SCAN and 570 eV in r²SCAN. DD-r²SCAN is a dielectric-dependent global hybrid on r²SCAN, whose 33.3% of exact exchange is the inverse of r²SCAN's optical permittivity. G₀W₀ gives only the slope of the host's gap, on r²SCAN's orbitals and lattice and among 6×6×6 k-points. Each relaxed cell was searched for lower electronic states, with an open shell's net spin held. A strained one starts from the unstrained structure and magnetic order, so another form may come lower under strain. Dipoles come from the stress less the perfect supercell's, averaged over the defect's own symmetry. Charged formation energies have Kumagai and Oba's correction, with r²SCAN's static permittivity and its slope in the strain. Their dipoles take the band edge's own slope, in place of the program's estimated offset.", "known_error": "Against measurements, and as a share of their mean size, HSE06 missed the volumes of 12 dopants in Si, Ge, GaAs and diamond by 20% on average, the pressure shifts of 16 levels in Si, Ge, GaAs and InP by 19%, and the traceless dipoles of 6 defects in Si and diamond by 26%, with every clear sign right. Most of those levels' shifts are largely the band's own. No other host was checked, and so no oxide or nitride.", "definitions": "Strain and stress are positive in tension. The conventional cell's a lies along x and its b in the plane of x and y, and tensors are listed as xx, yy, zz, yz, xz and xy. The elastic dipole is minus the formation energy's slope in the strain, with the atoms' chemical potentials fixed. The relaxation volume is that energy's slope in the pressure, where 1 Å³ is 6.24 meV/GPa. It's the crystal's change of volume at a fixed number of sites. An atom's listed neighbours are only its nearest, and may leave out bonds that are over about a tenth longer. A charged defect's values depend on where its electrons go, and have the Fermi level tied to the valence band's top unless they name the conduction band. Where a strain splits either edge, dipoles and slopes take its mean, while the series takes the highest valence state and the lowest conduction one. Under biaxial strain the crystal is a film on the named plane with a free face, and under uniaxial stress a bar along the named direction with free sides, both by linear elasticity. Slopes are for the printed orientation under each equivalent plane or direction. The series takes at each sign the one that lowers the energy most, as if the defect could turn. Each charge is oriented and turned by itself, so the difference of two charges' printed slopes needn't be a level's.", "notes": ["By the search it can also take the charge -2 and +4, at which it wasn't strained.", "All the methods share a supercell and k-point that needn't have the host's symmetry. Where an unpaired electron has nearly equal orbitals to choose from, that can pick one or turn the dipole."], "host_crystal": {"space_group": "Fm-3m", "a_b_c_Å": {"HSE06": [4.202, 4.202, 4.202], "DD-r²SCAN": [4.166, 4.166, 4.166], "r²SCAN": [4.204, 4.204, 4.204]}, "volume_per_atom_Å3": {"HSE06": 9.27, "DD-r²SCAN": 9.04, "r²SCAN": 9.29}, "bulk_modulus_GPa": {"HSE06": 167, "DD-r²SCAN": 181, "r²SCAN": 167}, "elastic_constants_in_HSE06_GPa": {"C11": 306, "C12": 97, "C44": 155}, "band_gap_eV": {"HSE06": 6.55, "DD-r²SCAN": 8.94, "r²SCAN": 5.69}, "gap_under_pressure_meV_per_GPa": {"HSE06": 64.5, "DD-r²SCAN": 64.7, "r²SCAN": 61.2, "G₀W₀": 73.0}, "dipole_to_add_per_unit_charge_for_the_conduction_band_in_HSE06_eV": [10.8, 10.8, 10.8, 0.0, 0.0, 0.0]}, "states": [{"charge": 3, "net_spin_μB": 1, "structure_in_HSE06": {"point_group_within_0.04_Å": "mm2", "in_words": "One N has 1 N at 1.18 Å and 4 Mg at 2.17 to 2.29 Å, and lies 0.15 Å from a site of O, which in the perfect crystal has 6 neighbours at a mean 2.10 Å. One N lies between the sites, with 1 N at 1.18 Å and 2 Mg at 1.98 Å. A site of O, which in the perfect crystal has 6 neighbours at a mean 2.10 Å, is empty, with 6 Mg at 2.28 to 2.42 Å from its middle. The host's other largest moves are Mg by 0.44 Å and Mg by 0.44 Å. The largest moments, in μB, are 0.41 on N and 0.37 on N.", "nearest_atoms_Å": ["N -1.01 -1.01 0.00", "N -0.18 -0.18 0.00", "Mg -1.20 1.52 0.00", "Mg 1.51 -1.21 0.00", "Mg -3.18 -0.93 0.00", "Mg -0.93 -3.18 0.00", "Mg 1.18 1.18 -2.28", "Mg 1.18 1.18 2.28", "Mg -0.92 -0.92 -2.28", "Mg -0.92 -0.92 2.29", "Mg 3.51 1.20 0.00", "Mg 1.20 3.52 0.00"]}, "Bader_charges_and_volumes_in_HSE06": "N -0.58 e and 10.8 Å³; N -0.50 e and 11.1 Å³; the perfect host's Mg +1.74 e and 4.5 Å³; the perfect host's O -1.74 e and 14.1 Å³", "elastic_dipole_eV": {"HSE06": [24.0, 24.0, 21.3, 0.0, 0.0, -3.4], "DD-r²SCAN": [25.1, 25.1, 22.1, 0.0, 0.0, -3.7], "r²SCAN": [24.3, 24.3, 21.0, 0.0, 0.0, -3.5]}, "relaxation_volume_Å3": {"HSE06": 22.2, "DD-r²SCAN": 21.4, "r²SCAN": 22.3}, "relaxation_volume_with_the_Fermi_level_at_the_conduction_band_Å3": {"HSE06": 53.2, "DD-r²SCAN": 52.5, "r²SCAN": 51.7}, "slopes_of_the_formation_energy": {"meV_per_%_of_biaxial_strain": {"(0 0 1)": {"HSE06": -344, "DD-r²SCAN": -370, "r²SCAN": -357}, "(0 1 0), (1 0 0)": {"HSE06": -300, "DD-r²SCAN": -322, "r²SCAN": -304}}, "meV_per_%_of_strain_under_uniaxial_stress": {"[1 1 0]": {"HSE06": -129, "DD-r²SCAN": -134, "r²SCAN": -133}, "[1 -1 0]": {"HSE06": -200, "DD-r²SCAN": -213, "r²SCAN": -206}, "[1 0 -1], [0 1 1], [1 0 1], [0 1 -1]": {"HSE06": -143, "DD-r²SCAN": -151, "r²SCAN": -144}}}}, {"charge": 2, "net_spin_μB": 2, "structure_in_HSE06": {"point_group_within_0.04_Å": "mmm", "in_words": "One N has 1 N at 1.29 Å and 2 Mg at 2.02 Å, and lies 0.84 Å from a site of O, which in the perfect crystal has 6 neighbours at a mean 2.10 Å. A second has the same distances. The host's other largest moves are Mg by 0.43 Å and Mg by 0.43 Å. The largest moments, in μB, are 0.77 on N and 0.77 on N.", "nearest_atoms_Å": ["N -0.46 0.00 0.46", "N 0.46 0.00 -0.46", "Mg 1.35 0.00 1.35", "Mg -1.35 0.00 -1.35"]}, "Bader_charges_and_volumes_in_HSE06": "N -0.90 e and 12.9 Å³; N -0.90 e and 12.9 Å³", "elastic_dipole_eV": {"HSE06": [16.6, 12.1, 16.6, 0.0, 10.1, 0.0], "DD-r²SCAN": [17.4, 12.7, 17.4, 0.0, 10.7, 0.0], "r²SCAN": [16.8, 12.3, 16.8, 0.0, 10.2, 0.0]}, "relaxation_volume_Å3": {"HSE06": 14.5, "DD-r²SCAN": 14.0, "r²SCAN": 14.7}, "relaxation_volume_with_the_Fermi_level_at_the_conduction_band_Å3": {"HSE06": 35.1, "DD-r²SCAN": 34.8, "r²SCAN": 34.3}, "slopes_of_the_formation_energy": {"meV_per_%_of_biaxial_strain": {"(0 0 1), (1 0 0)": {"HSE06": -181, "DD-r²SCAN": -197, "r²SCAN": -188}, "(0 1 0)": {"HSE06": -254, "DD-r²SCAN": -271, "r²SCAN": -260}}, "meV_per_%_of_strain_under_uniaxial_stress": {"[1 1 0], [1 -1 0], [0 1 1], [0 1 -1]": {"HSE06": -86, "DD-r²SCAN": -92, "r²SCAN": -89}, "[1 0 -1]": {"HSE06": -16, "DD-r²SCAN": -13, "r²SCAN": -16}, "[1 0 1]": {"HSE06": -227, "DD-r²SCAN": -241, "r²SCAN": -230}}}}, {"charge": -1, "net_spin_μB": 1, "structure_in_HSE06": {"point_group_within_0.04_Å": "mmm", "in_words": "One N has 6 Mg at 2.08 to 2.11 Å, and lies on a site of O, which in the perfect crystal has 6 neighbours at a mean 2.10 Å. A second has the same distances. The largest moments, in μB, are 0.40 on N and 0.40 on N.", "nearest_atoms_Å": ["N -1.02 -1.02 0.00", "N 1.02 1.02 0.00", "Mg -1.07 1.07 0.00", "Mg -1.03 -1.03 2.08", "Mg 1.03 1.03 2.09", "Mg -1.03 -1.03 -2.09", "Mg 1.03 1.03 -2.08", "Mg 1.07 -1.07 0.00", "Mg 3.13 1.02 0.00", "Mg 1.02 3.13 0.00", "Mg -3.13 -1.02 0.00", "Mg -1.02 -3.13 0.00"]}, "Bader_charges_and_volumes_in_HSE06": "N -2.07 e and 15.9 Å³; N -2.07 e and 15.9 Å³", "elastic_dipole_eV": {"HSE06": [6.8, 6.8, 8.5, 0.0, 0.0, -4.3], "DD-r²SCAN": [7.4, 7.4, 9.3, 0.0, 0.0, -4.6], "r²SCAN": [6.7, 6.7, 8.3, 0.0, 0.0, -4.2]}, "relaxation_volume_Å3": {"HSE06": 7.1, "DD-r²SCAN": 7.1, "r²SCAN": 7.0}, "relaxation_volume_with_the_Fermi_level_at_the_conduction_band_Å3": {"HSE06": -3.3, "DD-r²SCAN": -3.2, "r²SCAN": -2.8}, "slopes_of_the_formation_energy": {"meV_per_%_of_biaxial_strain": {"(0 0 1)": {"HSE06": -82, "DD-r²SCAN": -92, "r²SCAN": -83}, "(0 1 0), (1 0 0)": {"HSE06": -110, "DD-r²SCAN": -123, "r²SCAN": -109}}, "meV_per_%_of_strain_under_uniaxial_stress": {"[1 1 0]": {"HSE06": 6, "DD-r²SCAN": 6, "r²SCAN": 5}, "[1 -1 0]": {"HSE06": -84, "DD-r²SCAN": -92, "r²SCAN": -84}, "[1 0 -1], [0 1 1], [1 0 1], [0 1 -1]": {"HSE06": -52, "DD-r²SCAN": -58, "r²SCAN": -52}}}}], "levels": [{"transition": "(+3/+2)", "above_the_valence_band_eV": {"HSE06": 1.35, "DD-r²SCAN": 2.13, "r²SCAN": 0.55}, "growth_of_its_distance_from_the_valence_band_meV_per_GPa": {"HSE06": -48, "DD-r²SCAN": -46, "r²SCAN": -47}, "growth_of_its_distance_from_the_conduction_band_meV_per_GPa": {"HSE06": 113, "DD-r²SCAN": 111, "r²SCAN": 109}}, {"transition": "(+2/-1)", "above_the_valence_band_eV": {"HSE06": 2.31, "DD-r²SCAN": 3.36, "r²SCAN": 1.43}, "growth_of_its_distance_from_the_valence_band_meV_per_GPa": {"HSE06": -15, "DD-r²SCAN": -14, "r²SCAN": -16}, "growth_of_its_distance_from_the_conduction_band_meV_per_GPa": {"HSE06": 80, "DD-r²SCAN": 79, "r²SCAN": 77}}], "agreement_of_the_methods": "Each of the defect's volumes and slopes has 3 methods. Of the 24 that aren't close to zero, they agree on every sign, and their range is a median 6% of the largest size. They agree on the order of the charges' volumes.", "series_in_HSE06": {"hydrostatic_pressure": {"volume_change_%": [-1.5, 0.0, 1.5], "pressure_GPa": [2.59, 0.0, -2.42], "band_gap_eV": [6.718, 6.554, 6.395], "charge_+3": {"change_in_formation_energy_meV": [341, 0, -336], "the_same_at_the_conduction_band_meV": [832, 0, -814], "mean_distance_from_N_to_its_1_nearest_N_Å": [1.177, 1.177, 1.177]}, "charge_+2": {"change_in_formation_energy_meV": [224, 0, -222], "the_same_at_the_conduction_band_meV": [551, 0, -541], "mean_distance_from_N_to_its_1_nearest_N_Å": [1.291, 1.291, 1.291]}, "charge_-1": {"change_in_formation_energy_meV": [112, 0, -110], "mean_distance_from_N_to_its_6_nearest_Mg_Å": [2.088, 2.097, 2.107]}, "(+3/+2)_above_the_valence_band_eV": [1.237, 1.354, 1.467], "(+2/-1)_above_the_valence_band_eV": [2.27, 2.307, 2.345]}, "biaxial_strain_on_(0 0 1)_unless_another_is_named": {"strain_%": [-2.0, -1.0, 0.0, 1.0, 2.0], "stress_GPa": [-7.76, -3.63, 0.0, 3.2, 6.02], "volume_change_per_unit_strain": 1.36, "band_gap_eV": [6.792, 6.671, 6.554, 6.392, 6.232], "rise_of_the_valence_top_beyond_its_mean_slope_meV": [51, 29, 0, 15, 28], "charge_+3": {"plane": ["(0 1 0)", "(0 1 0)", null, "(0 0 1)", "(0 0 1)"], "change_in_formation_energy_meV": [714, 372, 0, -283, -551], "the_same_at_the_conduction_band_meV": [1427, 721, 0, -770, -1518], "mean_distance_from_N_to_its_1_nearest_N_Å": [1.178, 1.177, 1.177, 1.178, 1.179]}, "charge_+2": {"plane": ["(0 0 1)", "(0 0 1)", null, "(0 1 0)", "(0 1 0)"], "change_in_formation_energy_meV": [430, 225, 0, -220, -438], "the_same_at_the_conduction_band_meV": [905, 458, 0, -545, -1082], "mean_distance_from_N_to_its_1_nearest_N_Å": [1.29, 1.29, 1.291, 1.29, 1.289]}, "charge_-1": {"plane": ["(0 0 1)", "(0 0 1)", null, "(0 1 0)", "(0 1 0)"], "change_in_formation_energy_meV": [116, 54, 0, -122, -238], "mean_distance_from_N_to_its_6_nearest_Mg_Å": [2.079, 2.088, 2.097, 2.107, 2.115]}, "(+3/+2)_above_the_valence_band_eV": [1.07, 1.207, 1.354, 1.417, 1.467], "(+2/-1)_above_the_valence_band_eV": [2.203, 2.251, 2.307, 2.34, 2.374]}, "uniaxial_stress_along_[1 1 0]_unless_another_is_named": {"strain_%": [-1.0, 0.0, 1.0], "stress_GPa": [-3.36, 0.0, 3.15], "volume_change_per_unit_strain": 0.65, "band_gap_eV": [6.59, 6.554, 6.438], "rise_of_the_valence_top_beyond_its_mean_slope_meV": [33, 0, 45], "charge_+3": {"direction": ["[1 1 0]", null, "[1 -1 0]"], "change_in_formation_energy_meV": [222, 0, -57], "the_same_at_the_conduction_band_meV": [329, 0, -407], "mean_distance_from_N_to_its_1_nearest_N_Å": [1.177, 1.177, 1.178]}, "charge_+2": {"direction": ["[1 0 -1]", null, "[1 0 1]"], "change_in_formation_energy_meV": [78, 0, -132], "the_same_at_the_conduction_band_meV": [149, 0, -365], "mean_distance_from_N_to_its_1_nearest_N_Å": [1.291, 1.291, 1.29]}, "charge_-1": {"direction": ["[1 1 0]", null, "[1 -1 0]"], "change_in_formation_energy_meV": [-39, 0, -129], "mean_distance_from_N_to_its_6_nearest_Mg_Å": [2.093, 2.097, 2.102]}, "(+3/+2)_above_the_valence_band_eV": [1.209, 1.354, 1.279], "(+2/-1)_above_the_valence_band_eV": [2.268, 2.307, 2.308]}}, "run_times": ["HSE06 relaxation and search for lower states of the perfect supercell, in the DFT code (160 atoms): 27 s on one H100.", "HSE06 relaxation and search for lower states, in the DFT code, 3 runs (160 atoms): 28 to 30 s each on one H100.", "HSE06 relaxations and searches for lower states under strain of the perfect supercell, in the DFT code (160 atoms): 40 s on one H100.", "HSE06 relaxations and searches for lower states under strain of the perfect supercell, in the DFT code, 6 runs (160 atoms): 38 to 82 s each on one H200.", "HSE06 relaxations and searches for lower states under strain, in the DFT code, 3 runs (160 atoms): 141 to 159 s each on one H100.", "DD-r²SCAN relaxation and search for lower states of the perfect supercell, in the DFT code (160 atoms): 33 s on one H200.", "DD-r²SCAN relaxation and search for lower states, in the DFT code, 3 runs (160 atoms): 39 to 41 s each on one H100.", "r²SCAN relaxation and search for lower states of the perfect supercell, in the DFT code (160 atoms): 104 s on 8 vCPUs (AMD EPYC).", "r²SCAN relaxation and search for lower states, in the DFT code, 3 runs (160 atoms): 390 to 415 s each on 8 vCPUs (Intel Xeon)."]}